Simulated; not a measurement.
{"material": "F-43m GaSb(100) on P-3m1 ZrS₂(0001)", "family": "junctions of semiconductors and insulators", "design": {"substrate": "ZrS2", "film": "GaSb", "fit": 1}, "method": "One abrupt interface between two stoichiometric slabs in vacuum, at 0 K, with the film strained to the substrate. Indices are on the axes of each space group's standard setting. Each crystal was relaxed beforehand in r²SCAN+rVV10 in VASP. The learned potential PET-MAD ranked its faces and endings, and with D3 chose the arrangement, and but for magnetic metals and some other magnets set the film's thinning and inner displacements and each slab's far face, which DFT holds as they are. r²SCAN+rVV10 in our DFT code (PAW, 480 eV, dipole correction) relaxed up to 6 Å on each side of the interface, and the same atoms of each slab alone, for up to three pairs of endings. The values are those of the pair with the highest work of separation less the cost of its two cuts, which is the potential's less what the bare slabs gain in DFT. Band edges are those of the unstrained bulk crystals in HSE06, plus any spin–orbit shift from r²SCAN in VASP, lined up by the atoms' potentials in each slab's middle, and followed to the interface along any field there.", "check_against_measurements": {"summary": "The valence offsets were compared with published measurements on 103 pairs, whatever face was measured, and the conduction offsets on 40, many of them derived from measured gaps. They were 0.91 and 0.93 eV off (root mean square). Half of the valence offsets were within 0.38 eV, but 19 missed by over 1 eV, and the worst by 3.9 eV. Sorted afterwards, those with a face that is said to be made neutral by a partly filled plane, or with a warning of a field, did no better than predicting no change, and those with a gap of over 6 eV were about 1.2 eV off. The work and the dipole are unchecked. About a fifth of the library was added after this comparison: most of its magnets, ordered alloys and semimetals, every crystal of over 24 atoms, and those with Pr, Nd or a noble gas.", "properties": {"valence offset": {"bar": "missed, with a mean error in a change of 0.92 eV, against a bar of 0.35 and 1.76 for predicting no change", "least_change_taken_as_resolved": "0.95 eV"}, "conduction offset": {"bar": "missed, with a mean error in a change of 0.70 eV, against a bar of 0.35 and 1.42 for predicting no change", "least_change_taken_as_resolved": "0.95 eV"}}}, "known_limit": "Our DFT code often warns that a k-mesh, which is shifted off Γ, lacks the crystal's symmetry. For 107 bulk crystals with that warning, the HSE06 gaps were within 0.1 eV of VASP's. Its effect on the slabs is untested.", "warnings": ["Nothing tests how far the two crystals would react in time, or whether this interface could be grown. Other faces, endings or oxygen contents can give very different values."], "caution": "Some of these results are doubtful; see the notes after them.", "substrate": {"formula": "ZrS2", "space_group": "P-3m1", "lattice_lengths_A": [3.678, 3.678, 5.856], "face": "(0001)", "cells_in_the_ending": 1, "outer_planes_before_relaxing": "S, Zr at 1.4 Å, S at 2.9 Å", "on_the_relaxed_bare_face": "each element's outermost atom lies at a depth of 0.0 Å for S and 1.4 Å for Zr", "hse06_gap_eV": 1.67, "r2scan_rvv10_gap_without_spin_orbit_coupling_eV": 1.17, "spin_orbit_coupling_included": true, "bare_ionisation_energy_eV": 6.84, "bare_electron_affinity_eV": 5.17}, "film": {"formula": "GaSb", "space_group": "F-43m", "lattice_lengths_A": [6.11, 6.11, 6.11], "face": "(100)", "cells_in_the_ending": 2, "outer_planes_before_relaxing": "Ga, Sb₂ at 1.5 Å", "on_the_relaxed_bare_face": "each element's outermost atom lies at a depth of 0.0 Å for Ga and 0.1 Å for Sb", "note": "The lattice lengths are the unstrained crystal's, and the bare levels the strained film's.", "hse06_gap_eV": 0.61, "r2scan_rvv10_gap_without_spin_orbit_coupling_eV": 0.49, "spin_orbit_coupling_included": true, "bare_ionisation_energy_eV": 4.43, "bare_electron_affinity_eV": 3.81}, "fit": "6 cells of GaSb(100) on 10 of ZrS₂(0001), with [010] along [1-100], in 117.1 Å² and 216 atoms; the film is strained by +4.3% and +0.3% in the plane and −2.1% along its normal", "values": {"valence_offset_eV": 1.6, "conduction_offset_eV": 0.54, "work_of_separation_J_per_m2": 0.32, "shortest_distance_across_A": 2.46, "interface_dipole_eV": -0.82, "alignment": "staggered (type II), with the lower conduction edge in ZrS₂ and the higher valence edge in GaSb"}, "standard_errors": {"valence_offset_eV": 0.2, "conduction_offset_eV": 0.2, "interface_dipole_eV": 0.2}, "definitions": {"valence_offset_eV": "The film's valence edge less the substrate's.", "conduction_offset_eV": "The film's conduction edge less the substrate's.", "work_of_separation_J_per_m2": "The energy to part the interface into two relaxed slabs, with the film still strained.", "shortest_distance_across_A": "The shortest distance between an atom of the substrate and one of the film.", "interface_dipole_eV": "How far joining raises the film's levels against the substrate's, from where a common vacuum level puts them.", "standard_errors": "Rough allowances for tied endings, a field in a slab, charge in r²SCAN's bands or a semimetal's gap on the k-mesh. They aren't statistical, and leave out the method's own error."}, "search": ["the learned potential PET-MAD, with D3's dispersion, relaxed 32 placings of 2 pairs of endings, and has a work of separation of 0.45 J/m² for this one", "ZrS₂ ends, before relaxing and in one cell of its face, in S, Zr at 1.4 Å, S at 2.9 Å", "GaSb(100) is made neutral by a partly filled outer plane, and ends, before relaxing and in 2 cells of its face, in Ga, Sb₂ at 1.5 Å"], "other_endings": ["in the same DFT with GaSb ending in Sb, Ga₂ at 1.5 Å, which ranks 0.37 J/m² behind: valence offset +1.19 eV, conduction offset +0.14 eV, dipole −0.66 eV and work of separation 0.18 J/m², with a bare ionisation energy of 4.99 eV for GaSb and Sb–S nearest across (its joined cell's furthest atom, of Sb, moved 0.91 Å; less sure, for next to no gap in the joined cell and states deep in a bare slab's gap)"], "bonding": "shortest distance across 2.46 Å (Ga–S, the film's atom first); contacts within 1.17 times their covalent radii and 0.7 Å of both atoms' shortest: Ga–S 2.6 per nm² at 2.46–2.57 Å", "structure": {"cell_A": [[0.0, 6.37, 0.0], [-18.389, 0.0, 0.0], [0.0, 0.0, 60.48]], "symbols": "S Zr S S Zr S S Zr S S Zr S S Zr S S Zr S S Zr S S Zr S S Zr S S Zr S S Zr S S Zr S S Zr S S Zr S S Zr S S Zr S S Zr S S Zr S S Zr S S Zr S S Zr S S Zr S S Zr S S Zr S S Zr S S Zr S S Zr S S Zr S S Zr S S Zr S S Zr S S Zr S S Zr S S Zr S S Zr S S Zr S S Zr S S Zr S S Zr S S Zr S Ga Sb Sb Ga Ga Sb Sb Ga Ga Sb Sb Ga Ga Sb Sb Ga Ga Sb Sb Ga Ga Sb Sb Ga Ga Sb Sb Ga Ga Sb Sb Ga Ga Sb Sb Ga Ga Sb Sb Ga Ga Sb Sb Ga Ga Sb Sb Ga Ga Sb Sb Ga Ga Sb Sb Ga Ga Sb Sb Ga Ga Sb Sb Ga Ga Sb Sb Ga Ga Sb Sb Ga Ga Sb Sb Ga Ga Sb Sb Ga Ga Sb Sb Ga Ga Sb Sb Ga Ga Sb Sb Ga Ga Sb Sb Ga", "substrate_atoms": 120, "positions_from_the_learned_potential_A": [[-12.87, 1.05, 7.91], [-14.72, 6.36, 9.35], [-14.71, 2.12, 10.78], [-12.87, 1.06, 13.71], [-14.71, -0.0, 15.15], [-14.71, 2.12, 16.59], [-12.87, 1.06, 19.56], [-14.71, -0.0, 21.0], [-14.71, 2.12, 22.44], [-12.87, 1.11, 25.47], [-14.73, 6.32, 26.82], [-14.77, 2.07, 28.35], [-14.71, 4.24, 7.91], [-16.55, 3.17, 9.35], [-16.55, 5.3, 10.78], [-14.71, 4.25, 13.71], [-16.55, 3.19, 15.15], [-16.55, 5.31, 16.59], [-14.71, 4.25, 19.56], [-16.55, 3.19, 21.0], [-16.55, 5.31, 22.44], [-14.68, 4.21, 25.41], [-16.6, 3.19, 26.78], [-16.58, 5.29, 28.25], [-9.2, 1.05, 7.91], [-11.04, 6.36, 9.35], [-11.03, 2.12, 10.78], [-9.19, 1.06, 13.71], [-11.03, -0.0, 15.15], [-11.03, 2.12, 16.59], [-9.19, 1.06, 19.56], [-11.03, -0.0, 21.0], [-11.03, 2.12, 22.44], [-9.23, 1.08, 25.36], [-11.02, 6.36, 26.83], [-10.95, 2.19, 28.33], [-11.03, 4.24, 7.91], [-12.88, 3.17, 9.35], [-12.87, 5.3, 10.78], [-11.03, 4.25, 13.71], [-12.87, 3.19, 15.15], [-12.87, 5.31, 16.59], [-11.03, 4.25, 19.56], [-12.87, 3.19, 21.0], [-12.87, 5.31, 22.44], [-11.08, 4.26, 25.4], [-12.87, 3.23, 26.89], [-12.87, 5.33, 28.31], [-5.52, 1.05, 7.91], [-7.36, 6.36, 9.35], [-7.36, 2.12, 10.78], [-5.52, 1.06, 13.71], [-7.36, -0.0, 15.15], [-7.36, 2.12, 16.59], [-5.52, 1.06, 19.56], [-7.36, -0.0, 21.0], [-7.36, 2.12, 22.44], [-5.5, 1.08, 25.33], [-7.34, 0.04, 26.76], [-7.34, 2.15, 28.22], [-7.36, 4.24, 7.91], [-9.2, 3.17, 9.35], [-9.19, 5.3, 10.78], [-7.36, 4.25, 13.71], [-9.19, 3.19, 15.15], [-9.19, 5.31, 16.59], [-7.36, 4.25, 19.56], [-9.19, 3.19, 21.0], [-9.19, 5.31, 22.44], [-7.35, 4.28, 25.3], [-9.15, 3.23, 26.72], [-9.16, 5.33, 28.24], [-1.84, 1.05, 7.91], [-3.68, 6.36, 9.35], [-3.68, 2.12, 10.78], [-1.84, 1.06, 13.71], [-3.68, -0.0, 15.15], [-3.68, 2.12, 16.59], [-1.84, 1.06, 19.56], [-3.68, -0.0, 21.0], [-3.68, 2.12, 22.44], [-1.84, 1.07, 25.32], [-3.68, 6.32, 26.72], [-3.66, 2.13, 28.22], [-3.68, 4.24, 7.91], [-5.52, 3.17, 9.35], [-5.52, 5.3, 10.78], [-3.68, 4.25, 13.71], [-5.52, 3.19, 15.15], [-5.52, 5.31, 16.59], [-3.68, 4.25, 19.56], [-5.52, 3.19, 21.0], [-5.52, 5.31, 22.44], [-3.68, 4.23, 25.31], [-5.55, 3.21, 26.74], [-5.51, 5.32, 28.2], [-16.55, 1.05, 7.91], [-0.0, 6.36, 9.35], [-0.0, 2.12, 10.78], [-16.55, 1.06, 13.71], [0.0, 0.0, 15.15], [0.0, 2.12, 16.59], [-16.55, 1.06, 19.56], [0.0, 0.0, 21.0], [0.0, 2.12, 22.44], [-16.52, 1.06, 25.37], [-0.01, 0.01, 26.76], [-0.03, 2.14, 28.22], [-0.0, 4.24, 7.91], [-1.84, 3.17, 9.35], [-1.84, 5.3, 10.78], [0.0, 4.25, 13.71], [-1.84, 3.19, 15.15], [-1.84, 5.31, 16.59], [0.0, 4.25, 19.56], [-1.84, 3.19, 21.0], [-1.84, 5.31, 22.44], [-18.36, 4.26, 25.31], [-1.8, 3.21, 26.7], [-1.85, 5.31, 28.19], [-6.77, 5.39, 52.57], [-11.15, 3.6, 52.49], [-8.52, 0.82, 52.49], [-6.77, 2.21, 50.92], [-9.84, 5.4, 50.91], [-11.37, 0.62, 49.37], [-8.3, 3.81, 49.37], [-12.9, 5.39, 47.89], [-9.83, 2.21, 47.89], [-11.37, 3.8, 46.39], [-8.3, 0.62, 46.39], [-12.9, 2.21, 44.89], [-9.83, 5.39, 44.89], [-11.37, 0.62, 43.4], [-8.3, 3.8, 43.4], [-6.77, 5.39, 41.9], [-9.83, 2.21, 41.9], [-11.37, 3.8, 40.41], [-8.3, 0.62, 40.41], [-12.9, 2.21, 38.91], [-9.83, 5.39, 38.91], [-11.37, 0.62, 37.41], [-8.3, 3.8, 37.41], [-6.77, 5.39, 35.92], [-9.83, 2.21, 35.92], [-11.35, 3.8, 34.47], [-8.31, 0.62, 34.43], [-6.8, 2.22, 32.87], [-9.82, 5.36, 32.91], [-11.67, 0.34, 31.51], [-8.2, 3.93, 31.3], [-10.07, 2.2, 30.69], [-0.64, 5.39, 52.57], [-5.02, 3.6, 52.49], [-2.39, 0.82, 52.49], [-0.64, 2.21, 50.92], [-3.71, 5.4, 50.91], [-5.24, 0.62, 49.37], [-2.17, 3.81, 49.37], [-6.77, 5.39, 47.89], [-3.7, 2.21, 47.89], [-5.24, 3.8, 46.39], [-2.17, 0.62, 46.39], [-6.77, 2.21, 44.89], [-3.7, 5.39, 44.89], [-5.24, 0.62, 43.4], [-2.17, 3.8, 43.4], [-0.64, 5.39, 41.9], [-3.7, 2.21, 41.9], [-5.24, 3.8, 40.41], [-2.17, 0.62, 40.41], [-6.77, 2.21, 38.91], [-3.7, 5.39, 38.91], [-5.24, 0.62, 37.41], [-2.17, 3.8, 37.41], [-0.64, 5.39, 35.92], [-3.7, 2.21, 35.92], [-5.24, 3.8, 34.42], [-2.16, 0.62, 34.42], [-0.59, 2.2, 32.87], [-3.71, 5.4, 32.89], [-5.45, 0.44, 31.38], [-1.96, 3.99, 31.38], [-3.69, 2.2, 30.64], [-12.9, 5.39, 52.57], [-17.28, 3.6, 52.49], [-14.65, 0.82, 52.49], [-12.9, 2.21, 50.92], [-15.97, 5.4, 50.91], [-17.5, 0.62, 49.37], [-14.43, 3.81, 49.37], [-0.64, 5.39, 47.89], [-15.96, 2.21, 47.89], [-17.5, 3.8, 46.39], [-14.43, 0.62, 46.39], [-0.64, 2.21, 44.89], [-15.96, 5.39, 44.89], [-17.5, 0.62, 43.4], [-14.43, 3.8, 43.4], [-12.9, 5.39, 41.9], [-15.96, 2.21, 41.9], [-17.5, 3.8, 40.41], [-14.43, 0.62, 40.41], [-0.64, 2.21, 38.91], [-15.96, 5.39, 38.91], [-17.5, 0.62, 37.41], [-14.43, 3.8, 37.41], [-12.9, 5.39, 35.92], [-15.96, 2.21, 35.92], [-17.49, 3.81, 34.43], [-14.44, 0.62, 34.47], [-12.91, 2.22, 32.97], [-15.97, 5.42, 32.92], [-17.58, 0.49, 31.31], [-14.14, 4.08, 31.49], [-15.69, 2.2, 30.66]], "relaxed_positions_A": [[-12.87, 1.05, 7.91], [-14.72, 6.36, 9.35], [-14.71, 2.12, 10.78], [-12.87, 1.06, 13.71], [-14.71, 0.0, 15.15], [-14.71, 2.12, 16.59], [-12.87, 1.06, 19.56], [-14.71, 0.0, 21.0], [-14.71, 2.12, 22.44], [-12.87, 1.1, 25.47], [-14.72, 6.32, 26.83], [-14.77, 2.08, 28.36], [-14.71, 4.24, 7.91], [-16.55, 3.17, 9.35], [-16.55, 5.3, 10.78], [-14.71, 4.25, 13.71], [-16.55, 3.19, 15.15], [-16.55, 5.31, 16.59], [-14.71, 4.25, 19.56], [-16.55, 3.19, 21.0], [-16.55, 5.31, 22.44], [-14.69, 4.21, 25.41], [-16.58, 3.18, 26.8], [-16.57, 5.29, 28.28], [-9.2, 1.05, 7.91], [-11.04, 6.36, 9.35], [-11.03, 2.12, 10.78], [-9.19, 1.06, 13.71], [-11.03, 0.0, 15.15], [-11.03, 2.12, 16.59], [-9.19, 1.06, 19.56], [-11.03, 0.0, 21.0], [-11.03, 2.12, 22.44], [-9.22, 1.08, 25.37], [-11.03, 6.36, 26.84], [-10.95, 2.19, 28.34], [-11.03, 4.24, 7.91], [-12.88, 3.17, 9.35], [-12.87, 5.3, 10.78], [-11.03, 4.25, 13.71], [-12.87, 3.19, 15.15], [-12.87, 5.31, 16.59], [-11.03, 4.25, 19.56], [-12.87, 3.19, 21.0], [-12.87, 5.31, 22.44], [-11.07, 4.26, 25.4], [-12.87, 3.23, 26.89], [-12.87, 5.33, 28.31], [-5.52, 1.05, 7.91], [-7.36, 6.36, 9.35], [-7.36, 2.12, 10.78], [-5.52, 1.06, 13.71], [-7.36, 0.0, 15.15], [-7.36, 2.12, 16.59], [-5.52, 1.06, 19.56], [-7.36, 0.0, 21.0], [-7.36, 2.12, 22.44], [-5.51, 1.09, 25.35], [-7.35, 0.03, 26.79], [-7.34, 2.14, 28.25], [-7.36, 4.24, 7.91], [-9.2, 3.17, 9.35], [-9.19, 5.3, 10.78], [-7.36, 4.25, 13.71], [-9.19, 3.19, 15.15], [-9.19, 5.31, 16.59], [-7.36, 4.25, 19.56], [-9.19, 3.19, 21.0], [-9.19, 5.31, 22.44], [-7.35, 4.27, 25.32], [-9.16, 3.23, 26.75], [-9.16, 5.32, 28.25], [-1.84, 1.05, 7.91], [-3.68, 6.36, 9.35], [-3.68, 2.12, 10.78], [-1.84, 1.06, 13.71], [-3.68, 0.0, 15.15], [-3.68, 2.12, 16.59], [-1.84, 1.06, 19.56], [-3.68, 0.0, 21.0], [-3.68, 2.12, 22.44], [-1.84, 1.07, 25.34], [-3.68, 6.32, 26.74], [-3.66, 2.12, 28.24], [-3.68, 4.24, 7.91], [-5.52, 3.17, 9.35], [-5.52, 5.3, 10.78], [-3.68, 4.25, 13.71], [-5.52, 3.19, 15.15], [-5.52, 5.31, 16.59], [-3.68, 4.25, 19.56], [-5.52, 3.19, 21.0], [-5.52, 5.31, 22.44], [-3.68, 4.23, 25.32], [-5.55, 3.22, 26.77], [-5.51, 5.32, 28.23], [-16.55, 1.05, 7.91], [-0.0, 6.36, 9.35], [-0.0, 2.12, 10.78], [-16.55, 1.06, 13.71], [0.0, 0.0, 15.15], [0.0, 2.12, 16.59], [-16.55, 1.06, 19.56], [0.0, 0.0, 21.0], [0.0, 2.12, 22.44], [-16.53, 1.05, 25.38], [-0.01, 0.01, 26.79], [-0.03, 2.14, 28.25], [-0.0, 4.24, 7.91], [-1.84, 3.17, 9.35], [-1.84, 5.3, 10.78], [0.0, 4.25, 13.71], [-1.84, 3.19, 15.15], [-1.84, 5.31, 16.59], [0.0, 4.25, 19.56], [-1.84, 3.19, 21.0], [-1.84, 5.31, 22.44], [-18.36, 4.26, 25.33], [-1.8, 3.21, 26.72], [-1.85, 5.3, 28.21], [-6.77, 5.4, 52.58], [-11.15, 3.6, 52.51], [-8.52, 0.82, 52.51], [-6.77, 2.21, 50.93], [-9.84, 5.4, 50.93], [-11.38, 0.62, 49.39], [-8.3, 3.81, 49.39], [-12.9, 5.4, 47.9], [-9.84, 2.21, 47.9], [-11.37, 3.8, 46.41], [-8.3, 0.62, 46.41], [-12.9, 2.21, 44.91], [-9.84, 5.4, 44.91], [-11.37, 0.62, 43.42], [-8.3, 3.8, 43.42], [-6.77, 5.4, 41.92], [-9.84, 2.21, 41.92], [-11.37, 3.8, 40.42], [-8.3, 0.62, 40.42], [-12.9, 2.21, 38.93], [-9.84, 5.4, 38.93], [-11.37, 0.62, 37.43], [-8.3, 3.8, 37.43], [-6.77, 5.4, 35.94], [-9.84, 2.21, 35.94], [-11.35, 3.8, 34.48], [-8.31, 0.62, 34.45], [-6.81, 2.23, 32.91], [-9.83, 5.37, 32.94], [-11.65, 0.34, 31.48], [-8.17, 3.96, 31.33], [-10.03, 2.21, 30.74], [-0.64, 5.4, 52.58], [-5.02, 3.6, 52.51], [-2.39, 0.82, 52.51], [-0.64, 2.21, 50.93], [-3.71, 5.4, 50.93], [-5.25, 0.62, 49.39], [-2.17, 3.81, 49.39], [-6.77, 5.4, 47.9], [-3.71, 2.21, 47.9], [-5.24, 3.8, 46.41], [-2.17, 0.62, 46.41], [-6.77, 2.21, 44.91], [-3.71, 5.4, 44.91], [-5.24, 0.62, 43.42], [-2.17, 3.8, 43.42], [-0.64, 5.4, 41.92], [-3.71, 2.21, 41.92], [-5.24, 3.8, 40.42], [-2.17, 0.62, 40.42], [-6.77, 2.21, 38.93], [-3.71, 5.4, 38.93], [-5.24, 0.62, 37.43], [-2.17, 3.8, 37.43], [-0.64, 5.4, 35.94], [-3.71, 2.21, 35.94], [-5.24, 3.8, 34.44], [-2.16, 0.63, 34.44], [-0.6, 2.2, 32.9], [-3.71, 5.4, 32.93], [-5.46, 0.43, 31.4], [-1.96, 4.0, 31.4], [-3.7, 2.21, 30.7], [-12.9, 5.4, 52.58], [-17.28, 3.6, 52.51], [-14.65, 0.82, 52.51], [-12.9, 2.21, 50.93], [-15.97, 5.4, 50.93], [-17.51, 0.62, 49.39], [-14.43, 3.81, 49.39], [-0.64, 5.4, 47.9], [-15.97, 2.21, 47.9], [-17.5, 3.8, 46.41], [-14.43, 0.62, 46.41], [-0.64, 2.21, 44.91], [-15.97, 5.4, 44.91], [-17.5, 0.62, 43.42], [-14.43, 3.8, 43.42], [-12.9, 5.4, 41.92], [-15.97, 2.21, 41.92], [-17.5, 3.8, 40.42], [-14.43, 0.62, 40.42], [-0.64, 2.21, 38.93], [-15.97, 5.4, 38.93], [-17.5, 0.62, 37.43], [-14.43, 3.8, 37.43], [-12.9, 5.4, 35.94], [-15.97, 2.21, 35.94], [-17.49, 3.81, 34.45], [-14.45, 0.63, 34.48], [-12.9, 2.21, 32.98], [-15.96, 5.42, 32.94], [-17.62, 0.46, 31.33], [-14.15, 4.08, 31.47], [-15.74, 2.19, 30.72]], "largest_force_eV_per_A": 0.049}, "notes_on_the_results": {"warnings": ["GaSb's bare levels, and so the dipole, are those of its partly filled plane, and may be far from a real surface's. So may the line-up, where the crystals hardly bond.", "In r²SCAN's narrower gaps the two crystals' bands overlap, so charge that passes between them may make the offsets too small.", "Alone, the slab of GaSb has rearranged, moving an atom of Ga by 1.3 Å, much as in the joined cell. Its bare levels are that slab's, and the work is measured against it."]}, "run_times": ["structure search with the learned potential PET-MAD and D3 (216 atoms): 287 s on 16 vCPUs (Intel Xeon).", "r²SCAN+rVV10 potentials and edges of a bulk crystal in our DFT code, 2 runs (2 to 3 atoms): 4 to 11 s each on 16 vCPUs (AMD EPYC, Intel Xeon).", "HSE06 band edges of a bulk crystal in our DFT code, 2 runs (2 to 3 atoms): 8 s each on 16 vCPUs (AMD EPYC).", "r²SCAN+rVV10 relaxation of a slab in our DFT code, 2 runs (216 atoms): 357 to 1,881 s each on 60 vCPUs (AMD EPYC, Intel Xeon).", "r²SCAN+rVV10 single point of a slab in our DFT code, 2 runs (216 atoms): 217 to 257 s each on 60 vCPUs (Intel Xeon).", "r²SCAN+rVV10 relaxation of a slab in our DFT code, 3 runs (96 to 120 atoms): 208 to 781 s each on 16 vCPUs (AMD EPYC, Intel Xeon).", "r²SCAN+rVV10 single point of a slab in our DFT code, 3 runs (96 to 120 atoms): 77 to 128 s each on 16 vCPUs (AMD EPYC)."]}